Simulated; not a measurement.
{"film": "amorphous Al–Sn–Zn oxide (Al:Sn:Zn = 1:2:4)", "defect": "an oxygen vacancy", "series": "Oxygen vacancies in amorphous Al–Sn–Zn oxide (Al:Sn:Zn = 1:2:4), from site to site", "method": "Plane-wave PAW DFT in our DFT code, at the one k-point (¼, ¼, ¼) and at the film's own fixed lattice. r²SCAN found the structures, with the middle of a smooth cutoff at 330 eV in the searches and then at 540 eV. HSE06, DD-PBE0 and HISS are single points at those structures, at 510 eV. DD-PBE0 has 1/ε∞ = 0.287 of exact exchange, by the film's calculated ε∞, and HISS is a double range-separated hybrid. An even number of electrons was relaxed without spin, and then tested for a lower magnetic state in r²SCAN, but in the hybrids only at saddles with a narrow gap. \"HSE06, relaxed\" is no single point, but has each structure converged again in HSE06. At each charge DFT relaxed starting structures about the site, and for a full shell that stayed there a learned potential proposed more. The lowest form at the site was taken, which needn't be the lowest in the cell. Where hops were searched, it then settled, step by step, into any lower minimum that it reaches with its electrons kept, either over less than 0.2 eV or, if that minimum is no hop away, by a way no higher than its lowest hop. Values are for the settled form unless they say otherwise. A vacancy lies at that O site of the perfect film which is left over when all O are matched to those by the least movement, so it can move while trapped electrons stay on some of the same metals. An ionised one often settles at another site, and its main level then includes that move. Annealing, which wasn't done, would let an ionised one find lower sites and the glass close up further about it, and so raise its levels. Where no other start held two electrons, some moved metals or an O by 1 to 3 Å to make room for them, and how fast such a form arises is unknown. A hop moves an O or H by over 1.5 Å to another site, or changes what an H is bonded to. It keeps any trapped electrons at every minimum and saddle on its way, and in r²SCAN has a barrier back of at least 0.15 eV. Its barrier is r²SCAN's highest saddle over the start, with no zero-point energy or correction for images. Where it has several, those within 0.1 eV of that one were tested too, and some lower ones, as where its prefactor is large. Its rate adds the waiting time over any of them that lengthens the wait by a quarter or more in some method. An untested one may still be the slowest. A rate is along that one way, and counts no time in any minimum but the start. A hop's end may fall further. A single hop may be undone, so these aren't the activation energies of diffusion. Climbing-image nudged elastic bands (NEBs) ran towards the likeliest neighbouring minima. A saddle was sought at each hump, and any that converged was relaxed down both sides, until saddles, or NEBs with no hump, joined the two ends, or a few rounds had run. The lowest hops found are given, with each sort of end in turn. Rates are from harmonic transition-state theory with quantum modes and no thermal expansion, times Skodje and Truhlar's tunnelling factor for a parabolic barrier. A prefactor is one saddle's rate divided by exp(−barrier/kT), so it includes the zero-point energy, which the barrier leaves out. Every method's rate has r²SCAN's prefactor, in which any other mode within 15 cm⁻¹ of zero counts as 15. The modes are the whole cell's, at the lower cutoff. Structures and charges are r²SCAN's. A metal counts as bonded to O and to H within 2.35 and 2.2 Å for Al, 2.6 and 2.35 Å for Sn and 2.5 and 2.25 Å for Zn. A bond to O is broken or made if it passes that by 0.15 Å on both sides. Coordinates are in Å from the O, the vacant site, the H or the middle of two H.", "film's_making": "The film is modelled by 6 cubic and periodic cells of 165 atoms, with no surface and no hydrogen of their own. They're fully oxidised (Al at +3, Sn at +4, Zn at +2), so no cation dopes them, and they have no carriers. A learned potential cooled each from a melt, at 30 K/ps from 1,900 to 700 K, at no pressure. Its cations began mixed at random, and cells so small can't show whether they would separate. r²SCAN relaxed the cells to zero pressure, though a cube keeps a shear stress, mostly of 1 to 2 GPa, and aged them: it put a vacancy (neutral, and +2) or a proton at each O, or a hydride beside each metal atom, relaxed, undid that and relaxed again, and kept forms that were over 0.04 eV lower with no O–O or metal–metal bond. A wider search can still find lower ones. A sputtered or ALD film isn't made so, and its structure may differ.", "known_errors": "A random sample of defects was repeated, across some tens of amorphous oxides of In or Sn with various other cations. At the same structures, 55 r²SCAN barriers differed in VASP by 0.04 eV (root mean square; 5% of their mean). Against the RPA at the same structures, 227 barriers differed by 14% of their mean in r²SCAN, 8% in HSE06, 7% in DD-PBE0 and 18% in HISS (root mean squares). On average r²SCAN's were 7% lower, and HISS's 7% higher. The following tests are of the same methods in amorphous In–Ga–Zn oxides, and not in this film. At 34 sites r²SCAN's search was repeated with twice the effort and another seed. Of their 50 lowest barriers, 37 stayed within 0.05 eV. The rest moved by a median of 24%, and three several-fold, mostly as the defect began in another form. At the full cutoff and with opposite finite differences, 12 hops' r²SCAN prefactors moved by 0.08 of a decade (root mean square; 20%), but the harmonic approximation itself wasn't tested. Converged again in cells eight times as large, in r²SCAN at the lower cutoff, 61 barriers moved by 0.10 eV (root mean square; 12% of their mean), and most where the defect rearranges the film widely. Nine more had saddles whose filled level lay over r²SCAN's conduction edge or within 0.3 eV of it, and at least four of those ionised. Even with their electrons kept at the defect, the nine fell by 25% on average (17% in HSE06 at those structures), and two by over 75%. ", "lab_check": "Nothing that this method gives for defects in this film has been checked against measurements. Against six measured amorphous oxides with Sn or Mg, HSE06's gaps were on average 31% too narrow, and HISS's and DD-PBE0's 12 and 15% off (root mean squares). What follows is of the same method in oxides of In, Ga and Zn alone. We found no measured barrier or rate that is known to be this defect's, so these values are unchecked. Models of films' anneals and transistors' drift that were built on like calculations have missed their tests against measurements.", "cell": {"atoms": "Al10 Sn20 Zn40 O95", "side_Å": 12.63, "film's_density_g/cm³": 5.56}, "site": "cell 1, site 97 (AlSnZn), an O that was chosen at random, apart from its cell's others", "charges": [{"charge": "+2", "start": {"vacant_O_site_in_the_perfect_film": {"its_metals_(and_how_many_O_each_has)": "Al at 1.76 Å (4 O), Zn at 2.03 Å (5 O), Sn at 2.04 Å (6 O)", "Bader_charge_e": -1.46, "electron's_potential_energy_over_the_mean_at_O_eV": -0.04}}, "search": "13 relaxations at neighbouring places, 44 NEBs and 43 saddles", "hops": [{"hop": "the vacancy moves", "saddles_on_the_way": 3, "film's_change": {"furthest_move": "O by 1.79 Å", "move_over_0.5_Å": "21 O, 13 Zn, 3 Sn and 1 Al", "bonds_broken": "7 Sn–O and 14 Zn–O", "bonds_made": "2 Sn–O and 15 Zn–O"}, "saddle": {"its_unstable_mode_moves_most": "O", "moving_O's_metals": "Zn at 1.90 Å (5 O), Zn at 1.92 Å (5 O), Zn at 1.93 Å (4 O)", "atoms_within_3.5_Å_of_the_moving_O_xyz": "O 0.00 0.00 0.00; Zn -0.86 -1.00 -1.38; Zn 0.20 0.18 1.91; Zn 1.24 1.44 -0.34; O 0.51 -0.66 -2.75; O 1.41 2.05 1.50; O -2.97 0.14 0.64; O -0.81 -1.74 2.37; O -1.25 -2.86 -0.15; Zn 2.34 -0.67 -2.06; O -2.29 0.14 -2.26; O -1.25 1.31 2.71; O 2.05 -0.21 2.54; Zn -2.58 -1.74 1.05; Sn -2.68 1.65 -0.96; O 3.04 0.81 -0.99; O 1.33 2.14 -2.29; Sn 0.10 -3.17 1.29", "imaginary_wavenumber_cm⁻¹": 71}, "end": {"metals_about_the_emptied_site": "SnZn3"}, "end_over_the_start_eV": {"r²SCAN": -0.15, "HSE06": -0.17, "DD-PBE0": -0.15, "HISS": -0.15, "HSE06, relaxed": -0.17}, "barrier_eV": {"r²SCAN": 0.86, "HSE06": 0.81, "DD-PBE0": 0.81, "HISS": 0.82, "HSE06, relaxed": 0.8}, "barrier's_range_across_methods": {"eV": 0.05, "percent_of_their_mean": 6}, "zero-point_change_eV": 0.0, "other_saddles_that_slow_it": [{"over_r²SCAN's_highest_eV": {"r²SCAN": -0.14, "HSE06": -0.08, "DD-PBE0": -0.06, "HISS": -0.04}, "imaginary_wavenumber_cm⁻¹": 87, "zero-point_change_eV": 0.01, "prefactor_THz": {"100 °C": 2.5, "250 °C": 2.7, "400 °C": 2.8}}], "rates": {"100 °C": {"prefactor_THz": 5.7, "log10_of_the_rate_per_second": {"r²SCAN": 1.2, "HSE06": 1.7, "DD-PBE0": 1.7, "HISS": 1.5, "HSE06, relaxed": 1.8}, "range_in_decades": 0.6}, "250 °C": {"prefactor_THz": 6.2, "log10_of_the_rate_per_second": {"r²SCAN": 4.5, "HSE06": 4.8, "DD-PBE0": 4.8, "HISS": 4.6, "HSE06, relaxed": 4.9}, "range_in_decades": 0.4}, "400 °C": {"prefactor_THz": 6.5, "log10_of_the_rate_per_second": {"r²SCAN": 6.3, "HSE06": 6.5, "DD-PBE0": 6.5, "HISS": 6.4, "HSE06, relaxed": 6.6}, "range_in_decades": 0.3}}, "notes": ["Its rates count the other saddle given too, while the barrier and the prefactor beside them are those of r²SCAN's highest alone. A height over it is from single points at both saddles, as the search left them, with spin tested only at a narrow gap. Relaxed HSE06 takes HSE06's."]}, {"hop": "the vacancy moves", "saddles_on_the_way": 2, "film's_change": {"furthest_move": "O by 1.72 Å", "move_over_0.5_Å": "14 O, 3 Zn and 1 Sn", "bonds_broken": "2 Al–O, 3 Sn–O and 7 Zn–O", "bonds_made": "1 Al–O, 2 Sn–O and 7 Zn–O"}, "saddle": {"its_unstable_mode_moves_most": "O", "moving_O's_metals": "Al at 1.70 Å (4 O), Zn at 1.86 Å (5 O)", "atoms_within_3.5_Å_of_the_moving_O_xyz": "O 0.00 0.00 0.00; Al 1.37 -1.00 0.02; Zn -1.60 0.92 -0.19; Al 1.16 2.25 0.63; O 0.50 -2.61 -0.03; O -0.20 2.60 -0.59; O 2.41 -0.55 -1.31; O -2.62 -1.05 0.30; Sn -1.43 -2.39 -0.72; O 1.63 1.39 2.12; O 2.32 -1.54 1.42; Zn -0.38 2.10 -2.48; O -2.13 1.16 -2.27; O -0.96 1.87 2.68; O 2.68 2.18 -0.27", "imaginary_wavenumber_cm⁻¹": 212}, "end": {"metals_about_the_emptied_site": "AlSn2Zn"}, "end_over_the_start_eV": {"r²SCAN": -0.46, "HSE06": -0.48, "DD-PBE0": -0.52, "HISS": -0.58, "HSE06, relaxed": -0.49}, "barrier_eV": {"r²SCAN": 1.04, "HSE06": 1.07, "DD-PBE0": 1.06, "HISS": 1.09, "HSE06, relaxed": 1.05}, "barrier's_range_across_methods": {"eV": 0.05, "percent_of_their_mean": 5}, "zero-point_change_eV": 0.03, "rates": {"100 °C": {"prefactor_THz": 0.32, "log10_of_the_rate_per_second": {"r²SCAN": -2.6, "HSE06": -3.0, "DD-PBE0": -2.8, "HISS": -3.3, "HSE06, relaxed": -2.7}, "range_in_decades": 0.7}, "250 °C": {"prefactor_THz": 0.37, "log10_of_the_rate_per_second": {"r²SCAN": 1.5, "HSE06": 1.2, "DD-PBE0": 1.3, "HISS": 1.0, "HSE06, relaxed": 1.4}, "range_in_decades": 0.5}, "400 °C": {"prefactor_THz": 0.39, "log10_of_the_rate_per_second": {"r²SCAN": 3.8, "HSE06": 3.6, "DD-PBE0": 3.6, "HISS": 3.4, "HSE06, relaxed": 3.7}, "range_in_decades": 0.4}}}, {"hop": "the vacancy moves", "saddles_on_the_way": 5, "film's_change": {"furthest_move": "O by 4.17 Å", "move_over_0.5_Å": "14 O, 5 Zn, 1 Al and 2 Sn", "bonds_broken": "2 Al–O, 4 Sn–O and 13 Zn–O", "bonds_made": "2 Al–O, 2 Sn–O and 15 Zn–O"}, "saddle": {"its_unstable_mode_moves_most": "O", "moving_O's_metals": "Zn at 1.88 Å (5 O), Sn at 1.95 Å (6 O), Zn at 2.01 Å (5 O)", "atoms_within_3.5_Å_of_the_moving_O_xyz": "O 0.00 0.00 0.00; Zn -0.24 0.87 -1.65; Sn 0.78 -1.43 1.07; Zn -1.77 0.12 0.95; O -0.08 0.09 2.46; Zn 0.41 1.94 1.54; O 0.03 2.61 -0.42; O -1.19 -0.87 -2.49; O -0.35 -2.90 -0.14; O 2.15 -2.18 -0.33; O -2.53 1.85 0.51; Al -1.19 -2.46 -1.70; O -2.67 -1.64 0.93; O 1.12 1.22 -2.91", "imaginary_wavenumber_cm⁻¹": 51}, "end": {"metals_about_the_emptied_site": "SnZn3"}, "end_over_the_start_eV": {"r²SCAN": -0.62, "HSE06": -0.6, "DD-PBE0": -0.61, "HISS": -0.57, "HSE06, relaxed": -0.6}, "barrier_eV": {"r²SCAN": 1.45, "HSE06": 1.43, "DD-PBE0": 1.43, "HISS": 1.48}, "barrier's_range_across_methods": {"eV": 0.05, "percent_of_their_mean": 4}, "zero-point_change_eV": 0.02, "other_saddles_that_slow_it": [{"over_r²SCAN's_highest_eV": {"r²SCAN": -0.04, "HSE06": 0.05, "DD-PBE0": 0.08, "HISS": 0.19}, "imaginary_wavenumber_cm⁻¹": 78, "zero-point_change_eV": -0.03, "prefactor_THz": {"100 °C": 21.0, "250 °C": 18.0, "400 °C": 17.0}}], "rates": {"100 °C": {"prefactor_THz": 9.7, "log10_of_the_rate_per_second": {"r²SCAN": -6.6, "HSE06": -6.8, "DD-PBE0": -7.1, "HISS": -9.3}, "range_in_decades": 2.7}, "250 °C": {"prefactor_THz": 12.0, "log10_of_the_rate_per_second": {"r²SCAN": -1.0, "HSE06": -1.2, "DD-PBE0": -1.4, "HISS": -2.9}, "range_in_decades": 1.9}, "400 °C": {"prefactor_THz": 13.0, "log10_of_the_rate_per_second": {"r²SCAN": 2.1, "HSE06": 2.0, "DD-PBE0": 1.8, "HISS": 0.7}, "range_in_decades": 1.5}}, "notes": ["At the saddle, a run in relaxed HSE06 failed.", "Its rates count the other saddle given too, while the barrier and the prefactor beside them are those of r²SCAN's highest alone. A height over it is from single points at both saddles, as the search left them, with spin tested only at a narrow gap."]}]}, {"charge": "0", "start": {"vacant_O_site_in_the_perfect_film": {"its_metals_(and_how_many_O_each_has)": "Al at 1.76 Å (4 O), Zn at 2.03 Å (5 O), Sn at 2.04 Å (6 O)", "Bader_charge_e": -1.46, "electron's_potential_energy_over_the_mean_at_O_eV": -0.04}, "trapped_electrons": {"of_the_highest_filled_level": "Sn with 5 O has 32% (and gains 1.01 e), Zn with 4 O has 6% (and gains 0.10 e)", "closest_of_those_metals": "Sn–Zn at 3.00 Å, against 3.20 in the perfect film"}}, "search": "14 relaxations at neighbouring places, 30 NEBs and 27 saddles", "ionising": "It can give electrons to the conduction band. In r²SCAN the lowest such way found has its top 0.32 eV over the start. That is only an upper bound, and has no rate, since the band lies well over its true edge at this k-point. That way is lower than any hop that was found at this charge, so in r²SCAN it would probably ionise first.", "hops": [{"hop": "the vacancy moves", "saddles_on_the_way": 2, "film's_change": {"furthest_move": "O by 2.79 Å", "move_over_0.5_Å": "4 O, 3 Zn and 1 Al", "bonds_broken": "2 Sn–O and 4 Zn–O", "bonds_made": "1 Al–O, 1 Sn–O and 3 Zn–O"}, "saddle": {"its_unstable_mode_moves_most": "O", "moving_O's_metals": "Zn at 1.94 Å (4 O), Zn at 1.98 Å (5 O), Zn at 1.99 Å (4 O), Sn at 2.43 Å (6 O)", "atoms_within_3.5_Å_of_the_moving_O_xyz": "O 0.00 0.00 0.00; Zn 1.57 1.08 -0.37; Zn -0.68 -1.16 -1.46; Zn 0.27 0.07 1.97; Sn -1.83 1.45 -0.69; O 1.69 1.50 1.63; O -2.73 -0.15 0.76; O 0.81 -0.84 -2.66; O -0.77 -2.97 -0.13; Zn -2.14 -1.93 1.07; O -0.44 -1.79 2.47; O -1.11 1.25 2.66; O -2.08 -0.15 -2.68; O 3.27 0.43 -0.93", "imaginary_wavenumber_cm⁻¹": 170}, "end": {"trapped_electrons": {"of_the_highest_filled_level": "Sn with 4 O has 27% (and gains 1.06 e)"}, "metals_about_the_emptied_site": "SnZn3"}, "end_over_the_start_eV": {"r²SCAN": -0.52, "HSE06": -0.57, "DD-PBE0": -0.61, "HISS": -0.71}, "barrier_eV": {"r²SCAN": 1.26, "HSE06": 1.42, "DD-PBE0": 1.53, "HISS": 1.72, "HSE06, relaxed": 1.48}, "barrier's_range_across_methods": {"eV": 0.47, "percent_of_their_mean": 31}, "zero-point_change_eV": -0.06, "rates": {"100 °C": {"prefactor_THz": 200.0, "log10_of_the_rate_per_second": {"HSE06": -4.9, "DD-PBE0": -6.4, "HISS": -9.0}, "range_in_decades": 4.1}, "250 °C": {"prefactor_THz": 170.0, "log10_of_the_rate_per_second": {"HSE06": 0.5, "DD-PBE0": -0.5, "HISS": -2.4}, "range_in_decades": 2.9}, "400 °C": {"prefactor_THz": 150.0, "log10_of_the_rate_per_second": {"HSE06": 3.6, "DD-PBE0": 2.7, "HISS": 1.3}, "range_in_decades": 2.3}}, "notes": ["At the saddle, in r²SCAN and relaxed HSE06, the highest filled level lies over the conduction edge or within 0.3 eV of it, so in a larger cell the band may take its electrons.", "At the end, relaxing in HSE06 led to another structure, with a move of 1.6 Å, so that has no value."]}], "notes": ["The search went on past any minimum in which its electrons stayed on the same two metals, or in the same lone pair of a Sn, Sb or Ge, and counted that as its own site."]}], "note_on_the_runs": "A run of rough relaxations has up to four, with the time of all and the steps of the longest.", "run_times": ["rough r²SCAN relaxations of a search, in our DFT code, 8 runs (164 atoms): 180 to 1,463 s each on 4 vCPUs (AMD EPYC, Intel Xeon).", "rough r²SCAN bands, with their saddles and descents, in our DFT code, 74 runs (164 atoms): 209 to 3,445 s each on 4 vCPUs (AMD EPYC, Intel Xeon).", "r²SCAN saddle search and single point, in our DFT code, 4 runs (164 atoms): 212 to 1,342 s each on 8 vCPUs (AMD EPYC, Intel Xeon).", "single points in HSE06, DD-PBE0, HISS, with the search for lower states, in our DFT code, 8 runs (164 atoms): 36 to 108 s each on one H100.", "HSE06 saddle search and single point, in our DFT code, 3 runs (164 atoms): 30 to 52 s each on one H100.", "r²SCAN relaxation and single point, in our DFT code, 5 runs (164 atoms): 200 to 1,040 s each on 8 vCPUs (AMD EPYC, Intel Xeon).", "HSE06 relaxation and single point, in our DFT code, 4 runs (164 atoms): 23 to 28 s each on one H100.", "the whole cell's rough r²SCAN force constants, by finite differences, in our DFT code, 8 runs (164 atoms): 152 to 187 s each on one H100.", "single points in r²SCAN, HSE06, DD-PBE0, HISS, with the search for lower states, in our DFT code, 4 runs (164 atoms): 41 to 66 s each on one H100."]}